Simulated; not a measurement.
{"formula": "Mg3Ni2", "space_group": "R-3", "property": "plasma frequency and Fermi velocity", "method": {"name": "r²SCAN", "program": "The DFT code and BoltzTraP2 26.3.1", "known_error": "In our tests on 28 metals, its plasma frequencies missed the measured ones by 13% in the median and were mostly too high, most of all in the magnets Fe and FeSn, at 1.7 and 2.6 times the measured."}, "notes": ["BoltzTraP2 interpolated the bands from 3180 irreducible k-points. The sums over the Fermi surface are at 300 K, without spin–orbit coupling. The plasma frequency is Drude's, unscreened. All electrons are taken to have one mean free path λ, which isn't calculated. Correlations that make electrons heavier are left out."], "structure": {"cell": {"a": 7.669, "c": 14.196}, "sites": [["Mg", "3a", 0, 0, 0], ["Mg", "6c", 0, 0, 0.2144], ["Mg", "18f", -0.0033, 0.243, 0.5921], ["Ni", "18f", 0.0343, 0.6106, 0.5666]], "relaxed_in": "r²SCAN", "starting_structure": "a guess, made by putting other elements into a known structure and scaling its cell"}, "values": {"plasma_frequency_eV": 3.94, "rms_fermi_velocity_1e5_m_per_s": 4.34, "resistivity_times_mean_free_path_1e-16_ohm_m2": 14.9, "lowest_plasma_frequency_eV": 3.7, "highest_plasma_frequency_eV": 4.37, "resistivity_times_mean_free_path_along_best_axis_1e-16_ohm_m2": 12.5, "resistivity_times_mean_free_path_along_worst_axis_1e-16_ohm_m2": 16.4}, "ground_state": {"method": "r²SCAN", "program": "dft", "energy_above_hull_meV_per_atom": 114, "magnetic_order": "none"}, "notes_on_the_results": {"notes": ["The plasma frequency is 3.70 eV in the ab plane and 4.37 along c, with a root mean square of 3.94. On their own k-mesh, these sums have 0.50 states per eV and atom at the Fermi level.", "The resistivity times λ is 16.4 × 10⁻¹⁶ Ω m² in the ab plane and 12.5 along c, with a harmonic mean of 14.9."]}, "run_times": {"this_property": ["r²SCAN single point with band energies, 13 runs (15 atoms, 175 k-points): from 12 s (bands at 60 k-points) to 2.0 min (bands at 795 k-points) on 16 vCPUs, summing to 10 min.", "BoltzTraP2, band interpolation and Boltzmann transport, 4 runs (15 atoms, 7 bands): from 4 s (60 irreducible k-points) to 12 s (1,342 irreducible k-points) on 4 vCPUs (AMD EPYC), summing to 28 s.", "BoltzTraP2, band interpolation and Boltzmann transport (15 atoms, 7 bands, 3,180 irreducible k-points): 27 s on 32 vCPUs (AMD EPYC).", "Together these used 3.0 vCPU-hours."]}}